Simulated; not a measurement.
{"formula": "BaMgSnS4", "space_group": "Fdd2", "property": "orbital make-up of the electronic states", "method": {"name": "r²SCAN+rVV10, with Löwdin's projections of the states", "program": "our DFT code", "known_error": "In our tests on 61 crystals, our DFT code and VASP agreed within 0.05 eV on a centre and 1 point on a share nine times in ten, but another choice of orbitals often changes a share by 10 to 60% of itself, and typically moves a centre by 0.1 eV, or by 0.3 for an early metal's d and 0.7 for a metal's p."}, "notes": ["Our DFT code projects the states on free atoms' orbitals, made orthogonal by Löwdin's method, and our own script averages over energy, so counts and shares are approximate.", "A shell's centre is the mean energy of the middle 80% of its filled states, over all its element's atoms, and its marks are the means around their 10% and 90% points. Its count includes its share of the bonds, so a formally empty shell has one too.", "Energies are from the valence-band top, and states are counted down to −17 eV. A shell may have gaps between its marks, so its centre is a mean and needn't be a level. Weight in a distant band can pull a mark far out, and the centre too.", "The shares of the highest filled and the lowest empty state are means over any states that are degenerate with them. Those within 0.3 eV can differ, since a flatter band nearby can outweigh that state.", "The rest of the states lies in shells that aren't named, such as most elements' outer s, or in no orbital, as between the atoms. At the lowest empty state it is so large that the named shells are a poor description. Most metals' empty p shells aren't projected on, so their neighbours' counts and shares take in part of that weight.", "The empty d shell of Ba is projected on for the shares, and not for the counts.", "The d shell of Ba is wide enough to take in part of the neighbours' states, so its weight in the filled states can be too high.", "These states are calculated without spin–orbit coupling, which would split Ba 5p and Sn 5p.", "The remaining notes are on the crystal's structure and ground state.", "The gap in r²SCAN+rVV10 is typically 20 to 30% too narrow, by our tests."], "values": {"filled_shells": {"Ba 5p": {"electrons_per_atom": 6.0, "centre_eV": -11.38, "lower_mark_eV": -12.2, "upper_mark_eV": -10.7}, "Sn 5s": {"electrons_per_atom": 1.2, "centre_eV": -7.74, "lower_mark_eV": -12.7, "upper_mark_eV": -5.5}, "Sn 5p": {"electrons_per_atom": 2.0, "centre_eV": null, "lower_mark_eV": null, "upper_mark_eV": -1.9}, "S 3p": {"electrons_per_atom": 5.0, "centre_eV": -1.39, "lower_mark_eV": -3.6, "upper_mark_eV": -0.4}}, "shares_within_0.3_eV_of_the_valence_band_top_percent": {"S 3p": 95, "Ba 5d": 1, "the rest": 3}, "shares_within_0.3_eV_of_the_conduction_band_bottom_percent": {"S 3p": 42, "Sn 5s": 32, "Ba 5d": 10, "Sn 5p": 2, "the rest": 14}, "shares_of_the_highest_filled_state_percent": {"S 3p": 97, "Ba 5d": 1, "the rest": 2}, "shares_of_the_lowest_empty_state_percent": {"S 3p": 34, "Sn 5s": 22, "Sn 5p": 2, "Ba 5d": 1, "the rest": 42}}, "structure": {"cell": {"a": 21.543, "b": 21.854, "c": 12.987}, "sites": [["Ba", "8a", 0, 0, 0], ["Ba", "8a", 0, 0, 0.4971], ["Ba", "16b", 0.0012, 0.2477, 0.9984], ["Mg", "16b", 0.0739, 0.3747, 0.2841], ["Mg", "16b", 0.1113, 0.376, 0.7514], ["Sn", "16b", 0.0698, 0.125, 0.2091], ["Sn", "16b", 0.1132, 0.1247, 0.7482], ["S", "16b", 0.0296, 0.1237, 0.8676], ["S", "16b", 0.0301, 0.3757, 0.6248], ["S", "16b", 0.0457, 0.1264, 0.3876], ["S", "16b", 0.0448, 0.3744, 0.1049], ["S", "16b", 0.1234, 0.0406, 0.1301], ["S", "16b", 0.1232, 0.0417, 0.6271], ["S", "16b", 0.1236, 0.2088, 0.1283], ["S", "16b", 0.1223, 0.209, 0.6297]], "relaxed_in": "r²SCAN+rVV10", "starting_structure": "a guess, made by putting other elements into another crystal's structure, and relaxing or resizing it with learned potentials"}, "ground_state": {"method": "r²SCAN+rVV10", "program": "our DFT code", "energy_above_hull_meV_per_atom": 15, "magnetic_order": "none"}, "notes_on_the_results": {"notes": ["Part of Sn 5p lies far down, among the s bands, which pull its lower mark down to −11.8 eV, and can pull its centre too, which comes out at −5.19 eV, so neither is given as a value.", "The highest energy at which Ba 5p holds most of the states is −11.44 eV, with no empty range between that and the next filled states."]}, "run_times": {"this_property": ["Our DFT code, r²SCAN+rVV10 single point with density of states, 2 runs (56 atoms, 3×3×3 k-mesh, 6×6×6 k-mesh for the density of states): 10 min each on 16 vCPUs (AMD EPYC).", "Of these, the runs added for the analysis of the shells (methods run: r²SCAN+rVV10) used 2.8 vCPU-hours.", "Of these, the runs added for the analysis of the band edges (methods run: r²SCAN+rVV10) used 2.8 vCPU-hours.", "A calculation may also rest on runs that weren't added for it."]}}